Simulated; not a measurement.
{"title": "Ordered monolayers of R–Si(OH)₃ (R = 1H,1H,2H,2H-perfluorodecyl) on β-Si₃N₄(0001) with 6.0 OH and 6.0 NH per nm²", "method": "Plane-wave PAW DFT in VASP 6.6.1, at 0 K with no vibrations. rev-vdW-DF2 relaxed the structures, and r²SCAN+rVV10, optB88-vdW and BEEF-vdW are single points on those. The three vdW-DFs use VASP's recommended PAW datasets at 500 eV, and r²SCAN+rVV10 harder ones at 600 eV. The single points have real-space projectors, a dipole correction and on a metal a finer mesh of k-points than the relaxations. Smearing is Gaussian, of 0.15 eV on a metal and otherwise 0.03, and energies are extrapolated to none. At each density, rigid molecules with extended chains were packed from random starts, the learned potential PET-MAD-S with D3 relaxed and varied the best of those, and DFT relaxed the lowest few. The free molecule is the lowest of up to four conformers, with its chain extended.", "known_errors": "This kind of calculation missed our marks against measured monolayers, each of which was compared at its measured density, or else at the one with the lowest energy per molecule. For 33 layers the change of work function was off by 0.5 to 0.6 eV (69 to 87%, by the functional), mostly too negative, which is about as poor as guessing one value. Only 8 of those were measured from a clean face, and there rev-vdW-DF2 was off by 0.4 eV (56%). The tilts of 22 were off by 23° (109%), mostly too large. The thicknesses of 13 were off by 18%, and the densities of 18 by 19%, both mostly too small. The energies are unchecked. A second, harder search of 55 random layers found a packing over 0.1 eV lower for 3 of them, by up to 0.3 eV (16%). It moved their changes of work function, which depend strongly on the packing, by about 0.14 eV (12%) on average, and by up to 1.6 eV. Finer k-points moved 16 layers' energies by at most 0.02 eV (0.3% on average). The layer is a perfect crystal with at most three molecules in its cell, on a flat face. So small a cell can space the heads unevenly, which overstates a layer's crowding. A real layer has disordered chains, domains and pinholes, and may rebuild the face, as thiolates do on Cu, Ag and Au by binding adatoms. The search started from the stated form of the head, with acidic protons free to move, so another form may be lower. No barrier to forming the layer, or to its falling apart, was calculated. The energies leave out the entropy that a gas loses on binding, and any solvent, so they don't by themselves say which density forms. Its silanols aren't condensed with each other, as a real silane layer's partly are.", "face": {"name": "β-Si₃N₄(0001) with 6.0 OH and 6.0 NH per nm²", "made": "The slab was cut from the bulk crystal, with five atomic planes. Its lowest layers are held at the bulk's places, and their cut bonds are capped with H. Its top was annealed with the learned potential PET-MAD-S 1.6, and r²SCAN+rVV10 then chose among several forms. It keeps the lattice constants of r²SCAN+rVV10, and was relaxed again in each layer's own cell.", "caveat": "The crystal's own narrow channels run straight through the slab, to its held back. Its lowest empty level lies at its back.", "known_error": "The values are for the face as it was prepared, unless a doubt says otherwise."}, "molecule": {"formula": "C₁₀H₇F₁₇O₃Si", "smiles": "O[Si](O)(O)CCC(F)(F)C(F)(F)C(F)(F)C(F)(F)C(F)(F)C(F)(F)C(F)(F)C(F)(F)F", "R": "1H,1H,2H,2H-perfluorodecyl"}, "equation": "O–H* + R–Si(OH)₃ → O–Si(OH)₂R* + H₂O", "notation": "* marks what is on the face, and a negative energy is downhill from the clean face and the gas. A tilt is from the face's normal, and the thickness runs from the clean face's highest atom to each molecule's highest, both other than H, and is averaged over the cell's molecules. The change of work function is that of the vacuum level over the face, against that under the slab. It leaves out band bending.", "layers": [{"molecules_per_nm²": 2.0, "area_per_molecule_Å²": 50.0, "molecules_in_the_cell": 1, "k_points": "3×3", "energy_per_area_in_rev-vdW-DF2_eV_per_nm²": -2.4, "tilt_of_each_tail_degrees": [59], "thickness_Å": 9.4, "gauche_bonds_within_the_cell's_tails": 0, "each_molecule's_bonds_to_the_face_Å": ["Si–O 1.64"], "packings_relaxed_with_the_potential": 80, "DFT's_other_packings_above_it_eV_per_molecule": [0.05, 0.13]}], "structure_of_one_layer": {"molecules_per_nm²": 2.0, "cell_Å": [[6.579, 3.798, 0.0], [-6.579, 3.798, 0.0], [0.0, 0.0, 42.0]], "atoms_Å": ["Si 1.52 2.21 2.20 held", "H 1.97 1.46 1.00 held", "Si 3.91 4.01 2.20 held", "H 4.33 4.77 1.00 held", "Si 1.15 5.18 2.20 held", "H 0.28 5.16 1.00 held", "N 2.19 3.80 2.20 held", "N -0.20 2.39 2.20 held", "H -0.66 2.73 1.36 held", "N -1.97 6.22 2.20 held", "H -2.03 5.66 1.36 held", "N -4.41 2.78 2.20 held", "H -3.89 3.00 1.36 held", "Si -1.52 5.39 3.65 held", "Si -3.91 3.59 3.65 held", "Si -1.15 2.42 3.65 held", "N -2.19 3.80 3.65 held", "N 0.20 5.20 3.65 held", "N 1.97 1.37 3.65 held", "N 4.41 4.82 3.65 held", "Si 1.51 2.20 5.12", "Si 3.91 4.00 5.11", "Si 1.15 5.18 5.11", "N 2.19 3.80 5.12", "N -0.22 2.39 5.11", "N -1.96 6.21 5.11", "N -4.40 2.79 5.11", "Si -1.50 5.39 6.58", "Si -3.92 3.60 6.59", "Si -1.16 2.41 6.59", "N -2.20 3.80 6.68", "N 0.22 5.19 6.57", "N 1.96 1.39 6.59", "N 4.38 4.82 6.57", "Si 1.52 2.21 8.05", "Si 3.88 4.03 8.02", "Si 1.14 5.15 8.05", "N 2.19 3.79 8.15", "N -0.17 2.38 7.99", "H -0.63 2.78 8.81", "N -1.98 6.27 7.97", "H -2.15 5.67 8.78", "N -4.45 2.74 7.99", "H -3.87 2.93 8.81", "O 1.97 1.45 9.48", "H -5.34 4.73 9.90", "O 4.33 4.84 9.41", "O 0.25 5.08 9.46", "H -0.23 5.89 9.71", "Si -1.97 0.32 10.86", "O -2.51 -1.23 10.91", "O -0.31 0.25 10.97", "C -2.78 1.32 12.22", "C -4.24 0.85 12.37", "C -5.00 1.61 13.44", "F -4.32 1.64 14.63", "F -5.15 2.95 13.05", "C -6.42 1.04 13.71", "F -7.19 1.30 12.60", "F -6.33 -0.32 13.86", "C -7.16 1.61 14.96", "F -6.63 1.04 16.08", "F -6.97 2.96 15.02", "C -8.71 1.35 14.96", "F -8.97 0.14 14.39", "F -9.30 2.33 14.19", "C -9.36 1.37 16.39", "F -8.78 2.36 17.13", "F -9.10 0.17 16.98", "C -10.91 1.62 16.36", "F -11.12 2.96 16.27", "F -11.44 1.01 15.25", "C -11.66 1.07 17.62", "F -10.94 1.37 18.74", "F -11.76 -0.29 17.51", "C -13.10 1.65 17.81", "F -13.77 0.89 18.71", "F -13.04 2.92 18.27", "F -13.78 1.64 16.64", "H -3.37 -1.54 10.52", "H 0.09 -0.13 11.78", "H -2.24 1.18 13.17", "H -2.73 2.40 11.97", "H -4.27 -0.21 12.64", "H -4.81 0.96 11.43"]}, "run_times": ["rev-vdW-DF2 relaxation of a molecule in VASP, with the learned potential PET-MAD-S choosing the steps, 2 runs (38 atoms): 879 to 1,079 s each on 32 vCPUs (AMD EPYC).", "single points of a molecule in VASP, in rev-vdW-DF2, optB88-vdW, BEEF-vdW (38 atoms): 2,614 s on 32 vCPUs (AMD EPYC).", "single points of a molecule in VASP, in r²SCAN+rVV10 (38 atoms): 759 s on 32 vCPUs (AMD EPYC).", "rev-vdW-DF2 relaxation of a molecule in VASP, with the learned potential PET-MAD-S choosing the steps (3 atoms): 206 s on 8 vCPUs (AMD EPYC).", "single points of a molecule in VASP, in rev-vdW-DF2, optB88-vdW, BEEF-vdW (3 atoms): 410 s on 8 vCPUs (AMD EPYC).", "single points of a molecule in VASP, in r²SCAN+rVV10 (3 atoms): 295 s on 8 vCPUs (AMD EPYC).", "search over packings with the learned potential PET-MAD-S and D3 (85 atoms): 680 s on 16 vCPUs (AMD EPYC).", "rev-vdW-DF2 relaxation in VASP, with the learned potential PET-MAD-S choosing the steps, 3 runs (85 atoms): 593 to 1,019 s each on 32 vCPUs (AMD EPYC).", "rev-vdW-DF2 relaxation in VASP, with the learned potential PET-MAD-S choosing the steps, 2 runs (50 atoms): 471 to 935 s each on 16 vCPUs (AMD EPYC, Intel Xeon).", "single points in VASP, in rev-vdW-DF2, optB88-vdW, BEEF-vdW (85 atoms): 591 s on 32 vCPUs (AMD EPYC).", "single points in VASP, in r²SCAN+rVV10, 2 runs (50 to 85 atoms): 387 to 1,075 s each on 32 vCPUs (AMD EPYC).", "single points in VASP, in rev-vdW-DF2, with spin (85 atoms): 552 s on 32 vCPUs (AMD EPYC).", "single points in VASP, in rev-vdW-DF2, optB88-vdW, BEEF-vdW (50 atoms): 831 s on 16 vCPUs (AMD EPYC)."]}